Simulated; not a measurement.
{"reaction": "MoOCl4 + Si(OOH)(OSiH3)3 → MoO(OOSi(OSiH3)3)Cl3 + HCl", "site": "Si(OOH)(OSiH3)3 stands for a hydroperoxide. The surface is silica.", "what": "Exchange. It breaks Mo–Cl and H–O, and makes Mo–O and H–Cl.", "about": "In area-selective deposition, unwanted growth often starts at a few sites or flaws of the surface that should stay bare. This is one first reaction at such a site, of a precursor, a fragment of one, an inhibitor, a co-reactant or a by-product. The second reactant is a small molecule that stands for one site of a surface, and its other groups only cap the bonds that would go on into the solid. It's free in the gas, so it lacks the solid's stiffness, crowding and neighbouring sites, and a cap that bends round and binds can set a value or a trend. Each molecule is taken as a monomer, though some dimerise, as many of Al's do. The entropies and rates are those of two free molecules, so they don't give a chance of sticking to a surface. The reaction was listed by rule, so the same pair may react faster in another way, and its molecules may never have been made. A complex may be held by a cap, and needn't be the lowest. Formulas show which atoms were joined at the start, and no multiple bonds.", "method": {"program": "PySCF 2.15.1, in Gaussian basis sets with density fitting. Elements beyond Kr have scalar-relativistic core potentials, and lighter ones no relativity.", "search": "The learned potential OrbMol-v2 searched each molecule's shapes, conformers and spins. It sought the path from random guesses with the bonds half made, and by drawing the free molecules together, and followed each saddle down on both sides. Isomers of one complex are taken to interconvert freely.", "structures": "The lowest few forms of each molecule and the lowest path's saddles were relaxed in ωB97X-D3(BJ), in def2-TZVP with def2-SVP on C and H. So were that path's intermediates, and the reactants' complex and the deepest one where the potential binds them by over 34 kJ/mol, in one whole spin. That functional also gave the harmonic vibrations (by finite differences), the dipoles, the Mayer bond orders and the Hirshfeld charges, whose free atoms are spherical, spin-restricted Hartree–Fock ones.", "energies": "Single points on those structures in def2-TZVPD, with no counterpoise correction. ωB97M-V is the main method, and each molecule has the spin that is lowest in it. Open shells are unrestricted, and so is a singlet saddle, pair's complex or molecule with a partly filled d shell, where ωB97X-D3(BJ) finds that lower. Those states were tested for stability only in that functional, from which the others start. The d⁰ molecules of Cr, Ru and Os were tested too, unless a doubt says otherwise, but are taken as open shells only where all four functionals prefer that by 8 kJ/mol or more, since exact exchange favours it. Other singlet molecules are restricted and untested. r²SCAN has no exact exchange, and usually puts barriers too low. Spin–orbit coupling is left out, but for the levels of free O, OH and halogen atoms, which are from separate first-order PBE0 runs in our DFT code.", "thermal_terms": "Ideal gases at 1 bar, of rigid rotors with unscaled harmonic vibrations, each in one conformer. The entropy of modes under about 100 cm⁻¹ is damped by Grimme's formula. All the methods share these terms.", "rates": "Transition-state theory from the free reactants over each saddle, with Eckart's tunnelling. That is in series with their meeting, as hard spheres 5 Å across, and with the products' parting, by detailed balance with such a meeting (or for a single product, with its falling apart at kT/h). They're forward rates, in the limit of high pressure, with any complex in a steady state. An error of 10 kJ/mol changes one eightfold at 300 °C. The shared entropies' error can be tenfold too, and isn't in the spread."}, "known_errors": ["Against measurements on small molecules, ωB97M-V missed three of our five marks. Its reaction enthalpies are off by 7 kJ/mol on average (8%) in 27 cases with no transition metal, which passed, and by 20 (24%) in 14 with one, which missed. Its 16 rates of abstraction are off threefold on average, which passed. Its 12 other rates are off twentyfold, and their changes between like cases by 106%, which missed. The worst are its only two of transition metals: Ti(NMe2)4 with NH3 is ten million times too slow, for no known reason, and Fe(CO)4 with H2, which changes spin, 20,000 times too fast. Its 20 activation energies are off by 7 kJ/mol (42%), which missed. In that order CCSD(T), which lacks that Ti case, is off by 6%, 16%, elevenfold, eightfold and 21%. Four more cases have no calculated rate. Nearly all the rates are of silanes and germanes, and none is of Mo, W, Ru, Rh or Ir, nor of an exchange between centres, a silylation, an addition to an oxo or a transfer of O.", "In 47 random cases with a rate, most of them small, a separate search from other random starts gave one over ten times higher in 1 (2%), by 300,000 times, and over ten times lower in 2.", "DFT refines only the potential's lowest saddle for a stage, unless that fails. ", "No site's model was checked against a measurement on a surface. So a small difference between two sites may be chance."], "molecules": {"MoOCl4": {"spin": "singlet", "reacting_bonds": ["Mo–Cl 2.27 Å, order 1.09"], "charges_e": ["Mo +0.82"], "dipole_D": 0.01, "symmetry_number": 4}, "Si(OOH)(OSiH3)3": {"spin": "singlet", "reacting_bonds": ["H–O 0.97 Å, order 0.96"], "dipole_D": 1.13, "symmetry_number": 1}, "MoO(OOSi(OSiH3)3)Cl3": {"spin": "singlet", "reacting_bonds": ["Mo–O 1.87 Å, order 1.05"], "charges_e": ["Mo +0.83"], "dipole_D": 3.61, "symmetry_number": 1}, "HCl": {"spin": "singlet", "reacting_bonds": ["H–Cl 1.28 Å, order 0.99"], "dipole_D": 1.26, "symmetry_number": 1}}, "reaction_enthalpy_at_298_K_kJ_mol": {"ωB97M-V": -35.8, "PW6B95-D3(BJ)": -38.5, "PBE0-D3(BJ)": -31.5, "r²SCAN-D4": -34.7, "range": "7.0 kJ/mol, 20% of their mean size", "signs": "agree"}, "of_which_zero_point_kJ_mol": -8.4, "reaction_entropy_at_298_K_J_mol_K": -70.8, "ωB97M-V_reaction_free_energy_at_1_bar_kJ_mol": {"100 °C": -9.4, "200 °C": -2.7, "300 °C": 3.9, "400 °C": 10.3}, "paths": [{"whole_spin": "singlet", "tries": 224, "path": "The lowest found. A lower one may exist.", "stages": [{"saddle_between": "the reactants' complex and the products' complex, by descents on the potential, whose saddle is like this one", "imaginary_mode_cm-1": "795i", "enthalpy_over_the_free_reactants_at_298_K_kJ_mol": {"ωB97M-V": 9.4, "PW6B95-D3(BJ)": 7.5, "PBE0-D3(BJ)": 3.5, "r²SCAN-D4": -4.3, "range": "13.7 kJ/mol, of values near zero", "signs": "differ"}, "of_which_zero_point_kJ_mol": -10.1, "entropy_at_298_K_J_mol_K": -204.8, "parting": ["Mo–Cl 2.77 Å, order 0.52", "H–O 1.25 Å, order 0.36"], "forming": ["Mo–O 2.11 Å, order 0.52", "H–Cl 1.52 Å, order 0.56"], "charge_on_the_first_reactants_atoms_e": 0.05, "structure_Å": "Mo 0.00 0.00 0.00; Cl 2.12 1.26 1.28; Cl 1.14 -1.84 0.70; Cl 1.08 0.12 -1.94; Cl -0.74 2.12 -0.01; O -1.41 -0.73 -0.37; O -0.16 0.18 2.09; H 0.90 0.85 2.09; O -1.31 0.86 2.59; Si -2.08 -0.33 3.49; O -2.48 -1.54 2.50; Si -2.12 -3.13 2.22; H -3.28 -3.95 2.65; H -1.89 -3.31 0.77; H -0.91 -3.51 2.99; O -1.12 -0.85 4.67; Si 0.49 -0.95 5.01; H 0.62 -1.38 6.43; H 1.13 0.37 4.83; H 1.14 -1.95 4.12; O -3.39 0.40 4.07; Si -4.98 0.52 3.65; H -5.68 -0.73 4.02; H -5.55 1.67 4.39; H -5.10 0.74 2.19"}], "lowest_complexes_found": [{"what": "the reactants' complex", "enthalpy_over_the_free_reactants_at_298_K_kJ_mol": {"ωB97M-V": -58.2, "PW6B95-D3(BJ)": -58.5, "PBE0-D3(BJ)": -54.7, "r²SCAN-D4": -54.1, "range": "4.4 kJ/mol, 8% of their mean size", "signs": "agree"}, "entropy_at_298_K_J_mol_K": -184.8, "parting": ["Mo–Cl 2.31 Å, order 1.03", "H–O 0.97 Å, order 0.94"], "forming": ["Mo–O 2.51 Å, order 0.18", "H–Cl 2.71 Å, order 0.00"], "charge_on_the_first_reactants_atoms_e": -0.04}]}], "rates": {"°C": [100, 200, 300, 400], "log10_rate_constant_cm3_per_molecule_and_s": {"ωB97M-V": [-18.4, -18.0, -17.8, -17.6], "PW6B95-D3(BJ)": [-18.1, -17.8, -17.6, -17.5], "PBE0-D3(BJ)": [-17.6, -17.4, -17.3, -17.2], "r²SCAN-D4": [-16.6, -16.7, -16.6, -16.6], "range": [1.8, 1.3, 1.2, 1.0]}, "ωB97M-V_log10_chance_per_collision": [-8.7, -8.4, -8.2, -8.1], "ωB97M-V_limited_at_300_°C_by": "a saddle", "ωB97M-V_tunnelling_factor_at_the_highest_saddle": [1.5, 1.3, 1.2, 1.1]}, "doubts": ["Some of these results are doubtful; see the notes after them."], "notes_on_the_results": {"doubts": ["In the product the new group has bent back and binds the metal again (Mo–O 2.46 Å, order 0.17), which lowers its enthalpy and entropy. A surface may not allow that, unless it's by a neighbouring group of the site itself."]}, "run_times": ["search over shapes, conformers and spins, with the learned potential OrbMol-v2, 4 runs (2 to 23 atoms): 10 to 273 s each on 4 vCPUs (AMD EPYC).", "ωB97X-D3(BJ) relaxations and vibrations, and single points in four functionals, in PySCF (6 atoms): 326 s on 8 vCPUs (AMD EPYC).", "ωB97X-D3(BJ) relaxations and vibrations, and single points in four functionals, in PySCF (19 atoms): 965 s on 16 vCPUs (AMD EPYC).", "ωB97X-D3(BJ) relaxations and vibrations, and single points in four functionals, in PySCF (23 atoms): 12,600 s on 32 vCPUs (AMD EPYC).", "ωB97X-D3(BJ) relaxations and vibrations, and single points in four functionals, in PySCF (2 atoms): 8 s on 4 vCPUs (AMD EPYC).", "search for a reaction's path, with the learned potential OrbMol-v2, 2 runs (25 atoms): 541 to 1,047 s each on 16 vCPUs (AMD EPYC, Intel Xeon).", "ωB97X-D3(BJ) saddle search and vibrations, and single points in four functionals, in PySCF (25 atoms): 5,679 s on 32 vCPUs (AMD EPYC).", "ωB97X-D3(BJ) relaxation of a complex, its vibrations, and single points in four functionals, in PySCF (25 atoms): 5,721 s on 32 vCPUs (AMD EPYC)."]}